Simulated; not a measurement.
{"title": "Ordered monolayers of R–SO₃H (R = butyl) on bare α-Al₂O₃(1-102)", "method": "Plane-wave PAW DFT in VASP 6.6.1, at 0 K with no vibrations. rev-vdW-DF2 relaxed the structures, and r²SCAN+rVV10, optB88-vdW and BEEF-vdW are single points on those. The three vdW-DFs use VASP's recommended PAW datasets at 500 eV, and r²SCAN+rVV10 harder ones at 600 eV. The single points have real-space projectors, a dipole correction and on a metal a finer mesh of k-points than the relaxations. Smearing is Gaussian, of 0.15 eV on a metal and otherwise 0.03, and energies are extrapolated to none. At each density, rigid molecules with extended chains were packed from random starts, the learned potential PET-MAD-S with D3 relaxed and varied the best of those, and DFT relaxed the lowest few. The free molecule is the lowest of up to four conformers, with its chain extended. A second search on the potential began from the lowest arrangements of the heads and their protons that it had found with ethyl tails.", "known_errors": "This kind of calculation missed our marks against measured monolayers, each of which was compared at its measured density, or else at the one with the lowest energy per molecule. For 33 layers the change of work function was off by 0.5 to 0.6 eV (69 to 87%, by the functional), mostly too negative, which is about as poor as guessing one value. Only 8 of those were measured from a clean face, and there rev-vdW-DF2 was off by 0.4 eV (56%). The tilts of 22 were off by 23° (109%), mostly too large. The thicknesses of 13 were off by 18%, and the densities of 18 by 19%, both mostly too small. The energies are unchecked. A second, harder search of 55 random layers found a packing over 0.1 eV lower for 3 of them, by up to 0.3 eV (16%). It moved their changes of work function, which depend strongly on the packing, by about 0.14 eV (12%) on average, and by up to 1.6 eV. Finer k-points moved 16 layers' energies by at most 0.02 eV (0.3% on average). The layer is a perfect crystal with at most three molecules in its cell, on a flat face. So small a cell can space the heads unevenly, which overstates a layer's crowding. A real layer has disordered chains, domains and pinholes, and may rebuild the face, as thiolates do on Cu, Ag and Au by binding adatoms. The search started from the stated form of the head, with acidic protons free to move, so another form may be lower. No barrier to forming the layer, or to its falling apart, was calculated. The energies leave out the entropy that a gas loses on binding, and any solvent, so they don't by themselves say which density forms. ", "face": {"name": "bare α-Al₂O₃(1-102)", "made": "The slab was cut from the bulk crystal, with 3 layers of five planes, of which the lowest is held. Its back is bare and relaxed. It keeps the lattice constants of r²SCAN+rVV10, and was relaxed again in each layer's own cell."}, "molecule": {"formula": "C₄H₁₀O₃S", "smiles": "OS(=O)(=O)CCCC", "R": "butyl"}, "equation": "R–SO₃H → RSO₃* + H*", "notation": "* marks what is on the face, and a negative energy is downhill from the clean face and the gas. The H* is on one of the face's anions. A tilt is from the face's normal, and the thickness runs from the clean face's highest atom to each molecule's highest, both other than H, and is averaged over the cell's molecules. The change of work function is that of the vacuum level over the face, against that under the slab. It leaves out band bending.", "layers": [{"molecules_per_nm²": 4.11, "area_per_molecule_Å²": 24.3, "molecules_in_the_cell": 1, "k_points": "4×3", "energy_of_the_equation_per_molecule_eV": {"rev-vdW-DF2": -3.63, "r²SCAN+rVV10": -3.98, "optB88-vdW": -3.94, "BEEF-vdW": -3.2}, "energy_per_area_in_rev-vdW-DF2_eV_per_nm²": -14.9, "change_of_work_function_eV": {"rev-vdW-DF2": -1.16, "r²SCAN+rVV10": -1.11, "optB88-vdW": -1.16, "BEEF-vdW": -1.06}, "tilt_of_each_tail_degrees": [41], "thickness_Å": 6.3, "gauche_bonds_within_the_cell's_tails": 0, "each_molecule's_bonds_to_the_face_Å": ["O–Al 1.90, O–Al 1.91"], "packings_relaxed_with_the_potential": 227, "DFT's_other_packings_above_it_eV_per_molecule": [0.05, 0.11]}, {"molecules_per_nm²": 2.74, "area_per_molecule_Å²": 36.5, "molecules_in_the_cell": 2, "k_points": "1×3", "energy_of_the_equation_per_molecule_eV": {"rev-vdW-DF2": -3.61, "r²SCAN+rVV10": -3.92, "optB88-vdW": -3.89, "BEEF-vdW": -3.16}, "energy_per_area_in_rev-vdW-DF2_eV_per_nm²": -9.9, "change_of_work_function_eV": {"rev-vdW-DF2": -0.35, "r²SCAN+rVV10": -0.3, "optB88-vdW": -0.34, "BEEF-vdW": -0.27}, "tilt_of_each_tail_degrees": [89, 38], "thickness_Å": 5.0, "gauche_bonds_within_the_cell's_tails": 0, "each_molecule's_bonds_to_the_face_Å": ["O–Al 1.91, O–Al 1.93", "O–Al 1.87, O–Al 1.91"], "packings_relaxed_with_the_potential": 476, "DFT's_other_packings_above_it_eV_per_molecule": [0.01, 0.03]}], "between_the_densities": {"molecules_per_nm²_with_the_lowest_energy_per_molecule": {"rev-vdW-DF2": 4.11, "r²SCAN+rVV10": 4.11, "optB88-vdW": 4.11, "BEEF-vdW": 4.11}, "one_density_is_within_0.05_eV_of_the_lowest_in_every_method": true, "energy_of_each_added_molecule_eV": {"from 2.74 to 4.11 per nm²": {"rev-vdW-DF2": -3.7, "r²SCAN+rVV10": -4.1, "optB88-vdW": -4.0, "BEEF-vdW": -3.3}}, "note": "An added molecule's energy is a small difference between two layers, which magnifies their errors several times."}, "structure_of_one_layer": {"molecules_per_nm²": 4.11, "cell_Å": [[4.185, -2.254, 0.0], [2.429, 4.509, 0.0], [0.0, 0.0, 36.0]], "atoms_Å": ["O 1.94 0.21 1.00 held", "O 2.41 2.87 1.00 held", "Al 1.07 1.70 1.41 held", "Al 4.14 2.96 1.41 held", "O 4.37 1.15 1.92 held", "O 3.61 -1.35 1.92 held", "Al 2.88 0.31 2.69 held", "Al 6.16 1.46 2.69 held", "O 1.77 1.75 3.13 held", "O 3.79 3.58 3.13 held", "O 5.49 1.72 4.43", "O 3.47 -0.10 4.43", "Al 4.41 3.18 4.82", "Al 5.28 -0.20 4.82", "O 1.23 0.35 5.54", "O 2.91 2.35 5.55", "Al 2.17 4.02 6.26", "Al 3.03 0.65 6.26", "O 2.84 -1.28 6.60", "O 4.85 0.54 6.63", "O 2.33 0.88 7.98", "O 2.76 3.64 7.96", "Al 5.44 0.10 8.37", "Al 2.14 -1.01 8.29", "O 4.67 1.83 9.06", "O 3.90 -0.71 9.15", "Al 3.16 1.02 9.80", "Al 2.25 4.27 9.80", "O 2.13 2.45 10.03", "O 1.65 -0.17 10.21", "O 5.87 2.33 11.60", "S 4.75 1.73 12.42", "O 3.82 0.93 11.57", "O 4.11 2.80 13.15", "C 5.41 0.54 13.54", "C 4.33 0.05 14.51", "C 4.88 -1.03 15.45", "C 3.82 -1.53 16.43", "H 6.25 1.02 14.06", "H 5.81 -0.27 12.91", "H 3.95 0.90 15.10", "H 3.48 -0.36 13.94", "H 5.75 -0.63 16.00", "H 5.27 -1.87 14.84", "H 3.47 -0.71 17.08", "H 4.21 -2.33 17.07", "H 2.94 -1.91 15.89", "H 1.84 -0.68 11.03"]}, "run_times": ["rev-vdW-DF2 relaxation of a molecule in VASP, with the learned potential PET-MAD-S choosing the steps, 3 runs (18 atoms): 219 to 421 s each on 32 vCPUs (AMD EPYC, Intel Xeon).", "single points of a molecule in VASP, in rev-vdW-DF2, optB88-vdW, BEEF-vdW (18 atoms): 311 s on 32 vCPUs (AMD EPYC).", "single points of a molecule in VASP, in r²SCAN+rVV10 (18 atoms): 372 s on 32 vCPUs (AMD EPYC).", "search over packings with the learned potential PET-MAD-S and D3, 6 runs (42 to 48 atoms): 152 to 459 s each on 16 vCPUs (AMD EPYC, Intel Xeon).", "rev-vdW-DF2 relaxation in VASP, with the learned potential PET-MAD-S choosing the steps, 5 runs (30 to 48 atoms): 356 to 570 s each on 16 vCPUs (AMD EPYC, Intel Xeon).", "single points in VASP, in rev-vdW-DF2, optB88-vdW, BEEF-vdW, 2 runs (30 to 48 atoms): 434 to 458 s each on 16 vCPUs (AMD EPYC).", "single points in VASP, in r²SCAN+rVV10, 4 runs (30 to 126 atoms): 256 to 1,548 s each on 32 vCPUs (AMD EPYC).", "single points in VASP, in rev-vdW-DF2, with spin (48 atoms): 366 s on 16 vCPUs (AMD EPYC).", "search over packings with the learned potential PET-MAD-S and D3, 6 runs (114 to 126 atoms): 694 to 1,344 s each on 32 vCPUs (AMD EPYC, Intel Xeon).", "rev-vdW-DF2 relaxation in VASP, with the learned potential PET-MAD-S choosing the steps, 6 runs (90 to 126 atoms): 428 to 1,162 s each on 32 vCPUs (AMD EPYC).", "single points in VASP, in rev-vdW-DF2, optB88-vdW, BEEF-vdW, 2 runs (90 to 126 atoms): 643 to 960 s each on 32 vCPUs (AMD EPYC).", "single points in VASP, in rev-vdW-DF2, with spin (126 atoms): 572 s on 32 vCPUs (AMD EPYC)."]}